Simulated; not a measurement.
{"material": "I4₁/amd YSi₂(103) on Cmm2 V₂MoO₈(100)", "family": "metals on semiconductors and insulators", "design": {"substrate": "V2MoO8", "film": "YSi2", "fit": 1}, "method": "One abrupt interface between two stoichiometric slabs in vacuum, at 0 K, with the film strained to the substrate. Indices are on the axes of each space group's standard setting. Each crystal was relaxed beforehand in r²SCAN+rVV10 in VASP. The learned potential PET-MAD ranked its faces and endings, and with D3 chose the arrangement, and but for magnetic metals and some other magnets set the film's thinning and inner displacements and each slab's far face, which DFT holds as they are. r²SCAN+rVV10 in our DFT code (PAW, 480 eV, dipole correction) relaxed up to 6 Å on each side of the interface, and the same atoms of each slab alone, for up to three pairs of endings. The values are those of the pair with the highest work of separation less the cost of its two cuts, which is the potential's less what the bare slabs gain in DFT. Band edges are those of the unstrained bulk crystals in HSE06, plus any spin–orbit shift from r²SCAN in VASP, lined up by the atoms' potentials in each slab's middle, and followed to the interface along any field there.", "check_against_measurements": {"summary": "The barriers were compared with published measurements on 249 pairs, whatever face was measured and with a pair's two barriers related by its measured gap, and were 0.45 eV off for electrons and 0.53 for holes (root mean square), with the largest misses on wide gaps. Their differences between two substrates under one metal beat predicting none, though for electrons only narrowly without the gaps of over 5 eV, but those between two metals on one substrate didn't: they were 0.44 eV off against 0.38, though 70% of those measured at 0.2 eV or more had the right sign. The works were compared with those of 62 pairs, mostly from liquid drops on ceramics or glass and then raised by 28% (the median by which the solid metals' calculated surface energies exceed their liquids' measured surface tensions), and were 0.76 J/m² too high on average, most of all on nitrides, SiC and diamond, and their differences were worse than predicting none (1.04 against 0.54 J/m²). The dipole is unchecked. Where two metals' barriers were calculated to differ by 0.65 eV or more, the measured difference was typically a third of that, so a ranking of metals is the calculation's, and may not hold in real contacts. The 25 electron barriers that were calculated at 0.6 eV or less, with 1.5 eV or more for holes, were 0.5 eV too low on average. About a fifth of the library was added after this comparison: most of its magnets, ordered alloys and semimetals, every crystal of over 24 atoms, and those with Pr, Nd or a noble gas. Eleven electron barriers with those metals, seven of them Cr's, were then 0.77 eV off, or 0.43 without Cr on BN, which was 2.2 eV too low. Three more were stopped unfinished.", "properties": {"electron barrier": {"bar": "missed, with an error in a change of substrate of 0.63 eV, against a bar of 0.40 and 1.31 for predicting no change", "least_change_taken_as_resolved": "0.65 eV"}, "hole barrier": {"bar": "missed, with an error in a change of substrate of 0.80 eV, against a bar of 0.40 and 1.71 for predicting no change", "least_change_taken_as_resolved": "0.8 eV"}}, "failed": {"a barrier's change between two metals on one substrate": "an error of 0.44 eV, against a bar of 0.40 and 0.38 for predicting no change", "work of separation": "an error in a change of 1.04 J/m², against a bar of 0.45 and 0.54 for predicting no change"}}, "known_limit": "Against measurements of liquid metals on crystals with a gap, this method's works of separation did worse than predicting no change. They are those of ideal, clean faces, and can be many times the measured ones, above all on diamond, SiC and nitrides. Our DFT code often warns that a k-mesh, which is shifted off Γ, lacks the crystal's symmetry. For 107 bulk crystals with that warning, the HSE06 gaps were within 0.1 eV of VASP's. Its effect on the slabs is untested.", "warnings": ["Nothing tests how far the two crystals would react in time, or whether this interface could be grown. Other faces, endings or oxygen contents can give very different values."], "caution": "Some of these results are doubtful; see the notes after them.", "substrate": {"formula": "V2MoO8", "space_group": "Cmm2", "lattice_lengths_A": [3.654, 19.198, 3.999], "face": "(100)", "cells_in_the_ending": 1, "outer_planes_before_relaxing": "V₂MoO₈, V₂MoO₈ at 1.8 Å", "on_the_relaxed_bare_face": "each element's outermost atom lies at a depth of 0.0 Å for O, 0.7 Å for Mo and 0.8 Å for V", "hse06_gap_eV": 1.95, "r2scan_rvv10_gap_without_spin_orbit_coupling_eV": 1.01, "spin_orbit_coupling_included": true, "bare_ionisation_energy_eV": 8.34, "bare_electron_affinity_eV": 6.39}, "film": {"formula": "YSi2", "space_group": "I4_1/amd", "lattice_lengths_A": [3.953, 3.953, 14.593], "face": "(103)", "cells_in_the_ending": 1, "outer_planes_before_relaxing": "Si, YSi at 0.8 Å, YSi at 1.6 Å, Si at 2.3 Å", "on_the_relaxed_bare_face": "each element's outermost atom lies at a depth of 0.0 Å for Si and 0.8 Å for Y", "note": "The lattice lengths are the unstrained crystal's, and the bare levels the strained film's.", "bare_work_function_eV": 4.36}, "fit": "2 cells of YSi₂(103) on 1 of V₂MoO₈(100), with [010] along [001], in 76.8 Å² and 191 atoms; the film is strained by +2.1% and +1.2% in the plane and −1.3% along its normal", "values": {"electron_barrier_eV": -0.02, "hole_barrier_eV": 1.97, "work_of_separation_J_per_m2": 1.64, "shortest_distance_across_A": 1.64, "interface_dipole_eV": -2.01}, "standard_errors": {"electron_barrier_eV": 0.2, "hole_barrier_eV": 0.2, "interface_dipole_eV": 0.2}, "definitions": {"electron_barrier_eV": "The substrate's conduction edge less the Fermi level.", "hole_barrier_eV": "The Fermi level less the substrate's valence edge.", "work_of_separation_J_per_m2": "The energy to part the interface into two relaxed slabs, with the film still strained.", "shortest_distance_across_A": "The shortest distance between an atom of the substrate and one of the film.", "interface_dipole_eV": "How far joining raises the film's levels against the substrate's, from where a common vacuum level puts them.", "standard_errors": "Rough allowances for tied endings, a field in a slab, charge in r²SCAN's bands or a semimetal's gap on the k-mesh. They aren't statistical, and leave out the method's own error."}, "search": ["the learned potential PET-MAD, with D3's dispersion, relaxed 32 placings, and has a work of separation of 1.73 J/m² for this one", "V₂MoO₈ ends, before relaxing and in one cell of its face, in V₂MoO₈, V₂MoO₈ at 1.8 Å", "YSi₂ ends, before relaxing and in one cell of its face, in Si, YSi at 0.8 Å, YSi at 1.6 Å, Si at 2.3 Å"], "other_endings": [], "bonding": "shortest distance across 1.64 Å (Si–O, the film's atom first); contacts within 1.17 times their covalent radii and 0.7 Å of both atoms' shortest: Si–O 3.9 per nm² at 1.64–1.74 Å, Y–O 7.8 per nm² at 2.22–2.36 Å, Si–Mo 1.3 per nm² at 2.56 Å, Si–V 1.3 per nm² at 2.84 Å", "structure": {"cell_A": [[3.999, 0.0, 0.0], [0.0, 19.198, 0.0], [0.0, 0.0, 50.4]], "symbols": "V V Mo O O O O O O O O V V Mo O O O O O O O O V V Mo O O O O O O O O V V Mo O O O O O O O O V V Mo O O O O O O O O V V Mo O O O O O O O O V V Mo O O O O O O O O V V Mo O O O O O O O O V V Mo O O O O O O O O V V Mo O O O O O O O O V V Mo O O O O O O O O V V Mo O O O O O O O O V V Mo O O O O O O O O Si Si Y Y Si Si Si Si Y Y Si Si Si Si Y Y Si Si Si Si Y Y Si Si Si Si Y Y Si Si Si Si Y Y Si Si Si Si Y Y Si Si Si Si Y Y Si Si", "substrate_atoms": 143, "positions_from_the_learned_potential_A": [[3.88, 15.72, 8.47], [3.88, 3.48, 8.48], [3.8, 0.0, 8.3], [1.52, 0.0, 8.24], [3.73, 9.61, 8.21], [3.48, 17.52, 7.67], [3.49, 1.67, 7.67], [1.47, 15.83, 8.21], [1.47, 3.38, 8.21], [3.6, 14.0, 8.36], [3.6, 5.21, 8.39], [3.96, 6.0, 10.05], [3.95, 13.22, 10.04], [3.97, 9.61, 9.87], [1.69, 9.61, 10.04], [3.52, 0.01, 10.06], [3.65, 7.66, 10.04], [3.65, 11.56, 10.04], [1.55, 5.88, 10.05], [1.55, 13.34, 10.04], [3.7, 3.39, 10.14], [3.69, 15.77, 10.15], [0.04, 15.65, 12.02], [0.04, 3.55, 12.02], [3.94, 19.2, 11.96], [1.63, 19.2, 11.87], [3.61, 9.6, 11.96], [3.6, 17.37, 12.07], [3.61, 1.83, 12.08], [1.62, 15.66, 12.0], [1.62, 3.54, 11.99], [3.66, 13.74, 11.83], [3.67, 5.46, 11.83], [3.97, 5.99, 13.74], [3.97, 13.21, 13.74], [3.9, 9.6, 13.74], [1.6, 9.6, 13.74], [3.53, 0.0, 13.74], [3.6, 7.72, 13.74], [3.6, 11.48, 13.74], [1.58, 6.0, 13.74], [1.58, 13.2, 13.74], [3.65, 4.01, 13.74], [3.65, 15.19, 13.74], [3.97, 15.59, 15.57], [3.97, 3.61, 15.57], [3.9, 0.0, 15.57], [1.6, 0.0, 15.57], [3.53, 9.6, 15.57], [3.6, 17.32, 15.57], [3.6, 1.88, 15.57], [1.58, 15.6, 15.57], [1.58, 3.6, 15.57], [3.65, 13.61, 15.57], [3.65, 5.59, 15.57], [3.97, 5.99, 17.4], [3.97, 13.21, 17.4], [3.9, 9.6, 17.4], [1.6, 9.6, 17.4], [3.53, 0.0, 17.4], [3.6, 7.72, 17.4], [3.6, 11.48, 17.4], [1.58, 6.0, 17.4], [1.58, 13.2, 17.4], [3.65, 4.01, 17.4], [3.65, 15.19, 17.4], [3.97, 15.59, 19.23], [3.97, 3.61, 19.23], [3.9, 0.0, 19.23], [1.6, 0.0, 19.23], [3.53, 9.6, 19.23], [3.6, 17.32, 19.23], [3.6, 1.88, 19.23], [1.58, 15.6, 19.23], [1.58, 3.6, 19.23], [3.65, 13.61, 19.23], [3.65, 5.59, 19.23], [3.97, 5.99, 21.05], [3.97, 13.21, 21.05], [3.9, 9.6, 21.05], [1.6, 9.6, 21.05], [3.53, 0.0, 21.05], [3.6, 7.72, 21.05], [3.6, 11.48, 21.05], [1.58, 6.0, 21.05], [1.58, 13.2, 21.05], [3.65, 4.01, 21.05], [3.65, 15.19, 21.05], [3.97, 15.59, 22.88], [3.97, 3.61, 22.88], [3.9, 0.0, 22.88], [1.6, 0.0, 22.88], [3.53, 9.6, 22.88], [3.6, 17.32, 22.88], [3.6, 1.88, 22.88], [1.58, 15.6, 22.88], [1.58, 3.6, 22.88], [3.65, 13.61, 22.88], [3.65, 5.59, 22.88], [3.97, 5.99, 24.71], [3.97, 13.21, 24.71], [3.9, 9.6, 24.71], [1.6, 9.6, 24.71], [3.53, 0.0, 24.71], [3.6, 7.72, 24.71], [3.6, 11.48, 24.71], [1.58, 6.0, 24.71], [1.58, 13.2, 24.71], [3.65, 4.01, 24.71], [3.65, 15.19, 24.71], [0.03, 15.65, 26.42], [3.98, 3.64, 26.49], [3.89, 0.06, 26.48], [1.6, 0.08, 26.54], [3.5, 9.63, 26.63], [3.7, 17.28, 26.25], [3.59, 1.89, 26.64], [1.63, 15.57, 26.56], [1.57, 3.61, 26.54], [3.67, 13.62, 26.67], [3.65, 5.63, 26.56], [3.99, 5.99, 28.34], [4.0, 13.19, 28.4], [3.73, 9.56, 28.4], [1.46, 9.61, 28.53], [3.38, 18.6, 28.2], [3.56, 7.72, 28.5], [3.61, 11.53, 28.56], [1.59, 6.01, 28.39], [1.61, 13.29, 28.48], [3.64, 4.07, 28.38], [3.76, 15.57, 28.48], [3.83, 15.62, 30.15], [0.03, 3.51, 30.09], [0.04, 0.02, 29.79], [1.83, 18.97, 30.05], [3.13, 9.58, 30.46], [3.87, 17.43, 30.91], [3.96, 1.81, 29.43], [1.86, 15.71, 30.7], [1.68, 3.53, 30.55], [3.78, 13.77, 30.34], [3.72, 5.57, 30.3], [3.88, 11.91, 42.73], [3.89, 7.72, 42.14], [1.88, 13.99, 41.89], [1.88, 10.02, 41.31], [1.89, 6.7, 41.38], [3.88, 12.26, 40.47], [3.89, 14.57, 39.75], [3.89, 10.46, 38.97], [3.89, 7.24, 39.0], [1.88, 12.69, 38.21], [1.89, 9.47, 38.27], [3.89, 14.98, 37.48], [1.89, 7.64, 36.78], [3.92, 13.08, 35.99], [3.92, 10.0, 35.96], [1.89, 15.39, 35.38], [1.93, 12.31, 34.97], [1.92, 8.15, 34.48], [1.91, 10.39, 33.55], [3.89, 15.49, 33.27], [3.96, 12.59, 32.26], [3.89, 8.61, 32.29], [1.89, 14.76, 32.17], [1.99, 10.62, 31.19], [1.88, 2.31, 42.73], [1.89, 17.32, 42.14], [3.88, 4.39, 41.89], [3.88, 0.42, 41.31], [3.89, 16.3, 41.38], [1.88, 2.66, 40.47], [1.89, 4.97, 39.75], [1.89, 0.86, 38.97], [1.89, 16.84, 39.0], [3.88, 3.09, 38.21], [3.89, 19.07, 38.27], [1.89, 5.38, 37.48], [3.89, 17.24, 36.78], [1.86, 3.58, 36.01], [1.87, 0.3, 36.06], [3.88, 5.88, 35.3], [3.86, 2.69, 35.19], [3.9, 17.58, 34.46], [3.87, 0.67, 33.96], [1.82, 6.36, 32.92], [1.79, 3.24, 32.85], [1.9, 17.87, 31.98], [3.79, 5.44, 31.93], [3.7, 1.36, 31.84]], "relaxed_positions_A": [[3.88, 15.72, 8.47], [3.88, 3.48, 8.48], [3.8, 0.0, 8.3], [1.52, 0.0, 8.24], [3.73, 9.61, 8.21], [3.48, 17.52, 7.67], [3.49, 1.67, 7.67], [1.47, 15.83, 8.21], [1.47, 3.38, 8.21], [3.6, 14.0, 8.36], [3.6, 5.21, 8.39], [3.96, 6.0, 10.05], [3.95, 13.22, 10.04], [3.97, 9.61, 9.87], [1.69, 9.61, 10.04], [3.52, 0.01, 10.06], [3.65, 7.66, 10.04], [3.65, 11.56, 10.04], [1.55, 5.88, 10.05], [1.55, 13.34, 10.04], [3.7, 3.39, 10.14], [3.69, 15.77, 10.15], [0.04, 15.65, 12.02], [0.04, 3.55, 12.02], [3.94, 19.2, 11.96], [1.63, 19.2, 11.87], [3.61, 9.6, 11.96], [3.6, 17.37, 12.07], [3.61, 1.83, 12.08], [1.62, 15.66, 12.0], [1.62, 3.54, 11.99], [3.66, 13.74, 11.83], [3.67, 5.46, 11.83], [3.97, 5.99, 13.74], [3.97, 13.21, 13.74], [3.9, 9.6, 13.74], [1.6, 9.6, 13.74], [3.53, 0.0, 13.74], [3.6, 7.72, 13.74], [3.6, 11.48, 13.74], [1.58, 6.0, 13.74], [1.58, 13.2, 13.74], [3.65, 4.01, 13.74], [3.65, 15.19, 13.74], [3.97, 15.59, 15.57], [3.97, 3.61, 15.57], [3.9, 0.0, 15.57], [1.6, 0.0, 15.57], [3.53, 9.6, 15.57], [3.6, 17.32, 15.57], [3.6, 1.88, 15.57], [1.58, 15.6, 15.57], [1.58, 3.6, 15.57], [3.65, 13.61, 15.57], [3.65, 5.59, 15.57], [3.97, 5.99, 17.4], [3.97, 13.21, 17.4], [3.9, 9.6, 17.4], [1.6, 9.6, 17.4], [3.53, 0.0, 17.4], [3.6, 7.72, 17.4], [3.6, 11.48, 17.4], [1.58, 6.0, 17.4], [1.58, 13.2, 17.4], [3.65, 4.01, 17.4], [3.65, 15.19, 17.4], [3.97, 15.59, 19.23], [3.97, 3.61, 19.23], [3.9, 0.0, 19.23], [1.6, 0.0, 19.23], [3.53, 9.6, 19.23], [3.6, 17.32, 19.23], [3.6, 1.88, 19.23], [1.58, 15.6, 19.23], [1.58, 3.6, 19.23], [3.65, 13.61, 19.23], [3.65, 5.59, 19.23], [3.97, 5.99, 21.05], [3.97, 13.21, 21.05], [3.9, 9.6, 21.05], [1.6, 9.6, 21.05], [3.53, 0.0, 21.05], [3.6, 7.72, 21.05], [3.6, 11.48, 21.05], [1.58, 6.0, 21.05], [1.58, 13.2, 21.05], [3.65, 4.01, 21.05], [3.65, 15.19, 21.05], [3.97, 15.59, 22.88], [3.97, 3.61, 22.88], [3.9, 0.0, 22.88], [1.6, 0.0, 22.88], [3.53, 9.6, 22.88], [3.6, 17.32, 22.88], [3.6, 1.88, 22.88], [1.58, 15.6, 22.88], [1.58, 3.6, 22.88], [3.65, 13.61, 22.88], [3.65, 5.59, 22.88], [3.97, 5.99, 24.71], [3.97, 13.21, 24.71], [3.9, 9.6, 24.71], [1.6, 9.6, 24.71], [3.53, 0.0, 24.71], [3.6, 7.72, 24.71], [3.6, 11.48, 24.71], [1.58, 6.0, 24.71], [1.58, 13.2, 24.71], [3.65, 4.01, 24.71], [3.65, 15.19, 24.71], [0.01, 15.63, 26.42], [3.96, 3.61, 26.5], [3.87, 0.01, 26.48], [1.58, 0.03, 26.57], [3.52, 9.62, 26.63], [3.64, 17.28, 26.26], [3.59, 1.87, 26.64], [1.6, 15.59, 26.58], [1.55, 3.6, 26.55], [3.66, 13.65, 26.7], [3.65, 5.65, 26.58], [3.98, 5.99, 28.33], [3.98, 13.21, 28.44], [3.73, 9.57, 28.41], [1.45, 9.64, 28.54], [3.42, 18.52, 28.26], [3.55, 7.73, 28.5], [3.59, 11.55, 28.56], [1.58, 6.04, 28.42], [1.59, 13.3, 28.51], [3.67, 4.07, 28.41], [3.76, 15.6, 28.52], [3.82, 15.68, 30.16], [0.04, 3.54, 30.13], [0.03, 0.06, 29.78], [1.82, 19.07, 30.04], [3.12, 9.62, 30.46], [3.86, 17.52, 30.89], [3.91, 1.81, 29.44], [1.86, 15.76, 30.77], [1.67, 3.54, 30.59], [3.78, 13.8, 30.35], [3.73, 5.56, 30.33], [3.9, 12.02, 42.77], [3.9, 7.83, 42.18], [1.9, 14.1, 41.93], [1.9, 10.12, 41.35], [1.9, 6.81, 41.41], [3.9, 12.37, 40.51], [3.91, 14.68, 39.79], [3.9, 10.57, 39.01], [3.9, 7.35, 39.03], [1.9, 12.8, 38.24], [1.91, 9.58, 38.3], [3.9, 15.08, 37.52], [1.91, 7.75, 36.81], [3.95, 13.15, 36.03], [3.93, 9.97, 35.99], [1.91, 15.4, 35.43], [1.96, 12.29, 35.01], [1.95, 8.14, 34.49], [1.96, 10.39, 33.57], [3.9, 15.54, 33.26], [3.96, 12.63, 32.26], [3.91, 8.65, 32.29], [1.9, 14.78, 32.21], [1.96, 10.62, 31.19], [1.9, 2.42, 42.77], [1.9, 17.43, 42.18], [3.9, 4.5, 41.93], [3.9, 0.53, 41.35], [3.9, 16.41, 41.41], [1.9, 2.77, 40.51], [1.91, 5.08, 39.79], [1.91, 0.97, 39.01], [1.91, 16.95, 39.03], [3.9, 3.2, 38.24], [3.91, 19.17, 38.3], [1.91, 5.48, 37.52], [3.91, 17.35, 36.81], [1.86, 3.71, 36.04], [1.9, 0.4, 36.14], [3.89, 5.94, 35.36], [3.85, 2.76, 35.22], [3.9, 17.58, 34.47], [3.93, 0.67, 34.02], [1.79, 6.41, 32.89], [1.76, 3.26, 32.92], [1.9, 17.95, 32.01], [3.76, 5.45, 31.96], [3.64, 1.38, 31.93]], "largest_force_eV_per_A": 0.017}, "notes_on_the_results": {"warnings": ["In the slab of V₂MoO₈, the elements' potentials have shifted from the bulk's by amounts that differ by 0.32 eV, and their mean places its edges.", "The Fermi level has reached r²SCAN's own conduction band, whose carriers hold it back, so the barriers are less sure. The edges are read just behind the relaxed atoms.", "A negative barrier's size isn't reliable, since the edges were corrected after the charge had settled, and the k-mesh misses the band's extremum. It means that there is little or no barrier, and that the other is about the gap."]}, "run_times": ["structure search with the learned potential PET-MAD and D3 (191 atoms): 777 s on 16 vCPUs (AMD EPYC).", "r²SCAN+rVV10 potentials and edges of a bulk crystal in our DFT code (11 atoms): 14 s on 16 vCPUs (Intel Xeon).", "HSE06 band edges of a bulk crystal in our DFT code (11 atoms): 19 s on 16 vCPUs (Intel Xeon).", "r²SCAN+rVV10 relaxation of a slab in our DFT code, 3 runs (48 to 191 atoms): 174 to 1,908 s each on 16 vCPUs (Intel Xeon).", "r²SCAN+rVV10 single point of a slab in our DFT code (191 atoms): 379 s on 60 vCPUs (Intel Xeon).", "r²SCAN+rVV10 single point of a slab in our DFT code, 2 runs (48 to 143 atoms): 25 to 482 s each on 16 vCPUs (AMD EPYC, Intel Xeon)."]}